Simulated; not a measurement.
{"series": "Local modes of Si_C–V_Si in 4H-SiC, by charge", "what_changes": "the charge", "about": "These values are gathered from the members' own records, and the series may have further members that aren't given here. A pair of members is compared in the methods that have both. The methods disagree on it if two put it in opposite orders, each by more than any stated margin, and it's otherwise too close to tell if one is within that margin. Signs are counted likewise. A percentage is null where the mean size is within the margin. Agreement between methods doesn't show that they're right.", "quantities": [{"quantity": "the harmonic wavenumber of the highest local vibrational mode of the defect's light atoms and their neighbours, in cm⁻¹"}]}